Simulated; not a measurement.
{"formula": "Ba2Ni2Au", "space_group": "Immm", "property": "Bader charges", "method": {"name": "r²SCAN, with Bader's analysis of the density", "program": "our DFT code", "known_error": "In our tests on over 100 crystals, our DFT code's and VASP's mean charges of an element differed by 0.01 e in the median, and by about 0.3 e at most, in perchlorates, where our DFT code's match a calculation with all the electrons."}, "notes": ["A Bader charge is not an oxidation state: in a salt it's usually smaller, and in an alloy it also counts how the atoms share the space.", "Our own script averages the atoms' charges, and gives any maximum of the density on a bond between two like atoms of a non-metal or metalloid to those atoms.", "Electrons between the atoms, as in an electride, count as an atom's unless the density has a maximum there.", "The values leave out spin–orbit coupling."], "structure": {"cell": {"a": 4.648, "b": 5.556, "c": 9.47}, "sites": [["Ba", "4i", 0, 0, 0.3082], ["Ni", "4g", 0, 0.2186, 0], ["Au", "2b", 0, 0.5, 0.5]], "relaxed_in": "r²SCAN", "starting_structure": "a guess, made by putting other elements into a known structure and scaling its cell"}, "values": {"mean_charges_e": {"Ba": 1.1, "Ni": -0.57, "Au": -1.06}, "mean_basin_volumes_Å3": {"Ba": 26.8, "Ni": 20.3, "Au": 28.1}}, "ground_state": {"method": "r²SCAN", "program": "our DFT code", "energy_above_hull_meV_per_atom": 181, "magnetic_order": "none"}, "run_times": {"this_property": ["Our DFT code, r²SCAN single point with Bader charges (5 atoms, 784 k-points): 21 s on 4 vCPUs (AMD EPYC)."]}}